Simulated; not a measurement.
{"material": "C2/m Al₂O₃(100) on Fd-3m MgAl₂O₄(100)", "family": "junctions of semiconductors and insulators", "design": {"substrate": "MgAl2O4", "film": "Al2O3 C2/m", "fit": 1}, "method": "One abrupt interface between two stoichiometric slabs in vacuum, at 0 K, with the film strained to the substrate. Indices are on the axes of each space group's standard setting. Each crystal was relaxed beforehand in r²SCAN+rVV10 in VASP. The learned potential PET-MAD ranked its faces and endings, and with D3 chose the arrangement, and but for magnetic metals and some other magnets set the film's thinning and inner displacements and each slab's far face, which DFT holds as they are. r²SCAN+rVV10 in our DFT code (PAW, 480 eV, dipole correction) relaxed up to 6 Å on each side of the interface, and the same atoms of each slab alone, for up to three pairs of endings. The values are those of the pair with the highest work of separation less the cost of its two cuts, which is the potential's less what the bare slabs gain in DFT. That pair's bare substrate is then looked up in a table, made once beforehand, of the slabs that this library's calculations relaxed for the same cut of that face. The lowest in the same cell and on the same k-mesh is taken, unless one on another mesh, or in a smaller cell that tiles this one, is clearly lower. Any with more paired anions is passed over. The table's slab is run as it stands, in this cell and on this k-mesh, and here it's 0.81 J/m² lower than the search's own. So the work of separation, the substrate's bare levels and the dipole are that slab's. The bare film is the search's own, and may not be its lowest. The film is then joined to that slab again, as it is wherever under 0.5 J/m² of work is left. On that build the new cell ends 0.70 J/m² below the first, so it's reported, and its positions from the learned potential are that placing's. The single points of both bare slabs are then that build's too, as are the bulk runs that line the slabs up. HSE06's edges are from an earlier build, and keep the places that they have there against the middle of r²SCAN+rVV10's gap. Band edges are those of the unstrained bulk crystals in HSE06, plus any spin–orbit shift, lined up by the atoms' potentials in each slab's middle, and followed to the interface along any field there.", "check_against_measurements": {"summary": "The valence offsets were compared with published measurements on 103 pairs, whatever face was measured, and the conduction offsets on 40, many of them derived from measured gaps. They were 0.91 and 0.93 eV off (root mean square). Half of the valence offsets were within 0.38 eV, but 19 missed by over 1 eV, and the worst by 3.9 eV. Sorted afterwards, those with a face that is said to be made neutral by a partly filled plane, or with a warning of a field, did no better than predicting no change, and those with a gap of over 6 eV were about 1.2 eV off. The work and the dipole are unchecked. About a fifth of the library was added after this comparison: most of its magnets, ordered alloys and semimetals, every crystal of over 24 atoms, and those with Pr, Nd or a noble gas.", "properties": {"valence offset": {"bar": "missed, with a mean error in a change of 0.92 eV, against a bar of 0.35 and 1.76 for predicting no change", "least_change_taken_as_resolved": "0.95 eV"}, "conduction offset": {"bar": "missed, with a mean error in a change of 0.70 eV, against a bar of 0.35 and 1.42 for predicting no change", "least_change_taken_as_resolved": "0.95 eV"}}}, "known_limit": "Our DFT code often warns that a k-mesh, which is shifted off Γ, lacks the crystal's symmetry. For 107 bulk crystals with that warning, the HSE06 gaps were within 0.1 eV of VASP's. Its effect on the slabs is untested.", "warnings": ["Nothing tests how far the two crystals would react in time, or whether this interface could be grown. Other faces, endings or oxygen contents can give very different values."], "caution": "Some of these results are doubtful; see the notes after them.", "substrate": {"formula": "MgAl2O4", "space_group": "Fd-3m", "lattice_lengths_A": [8.062, 8.062, 8.062], "face": "(100)", "cells_in_the_ending": 1, "outer_planes_before_relaxing": "AlO₂, Mg at 1.1 Å, Al₂O₄ at 2.1 Å (the cut goes through a plane of Al₂O₄, and leaves it partly filled, with AlO₂)", "on_the_relaxed_bare_face": "each element's outermost atom lies at a depth of 0.0 Å for O, 1.0 Å for Al and 1.2 Å for Mg", "hse06_gap_eV": 7.27, "r2scan_rvv10_gap_without_spin_orbit_coupling_eV": 6.23, "spin_orbit_coupling_included": false, "bare_ionisation_energy_eV": 8.95, "bare_electron_affinity_eV": 1.68}, "film": {"formula": "Al2O3", "space_group": "C2/m", "lattice_lengths_A": [11.754, 2.903, 5.61], "face": "(100)", "cells_in_the_ending": 1, "outer_planes_before_relaxing": "AlO₂, Al at 0.9 Å, O₂ at 2.0 Å", "on_the_relaxed_bare_face": "each element's outermost atom lies at a depth of 0.0 Å for O and 0.3 Å for Al", "note": "The lattice lengths are the unstrained crystal's, and the bare levels the strained film's.", "hse06_gap_eV": 6.64, "r2scan_rvv10_gap_without_spin_orbit_coupling_eV": 5.59, "spin_orbit_coupling_included": false, "bare_ionisation_energy_eV": 7.94, "bare_electron_affinity_eV": 1.3}, "fit": "2 cells of Al₂O₃(100) on 1 of MgAl₂O₄(100), with [010] along [011], in 32.5 Å² and 143 atoms; the film is strained by +1.6% and −1.8% in the plane and +0.1% along its normal", "values": {"valence_offset_eV": null, "conduction_offset_eV": null, "work_of_separation_J_per_m2": null, "shortest_distance_across_A": null, "interface_dipole_eV": null, "alignment": null}, "standard_errors": {}, "definitions": {"valence_offset_eV": "The film's valence edge less the substrate's.", "conduction_offset_eV": "The film's conduction edge less the substrate's.", "work_of_separation_J_per_m2": "The energy to part the interface into two relaxed slabs, with the film still strained.", "shortest_distance_across_A": "The shortest distance between an atom of the substrate and one of the film.", "interface_dipole_eV": "How far joining raises the film's levels against the substrate's, from where a common vacuum level puts them."}, "search": ["MgAl₂O₄ ends, before relaxing and in one cell of its face, in AlO₂, Mg at 1.1 Å, Al₂O₄ at 2.1 Å (the cut goes through a plane of Al₂O₄, and leaves it partly filled, with AlO₂)", "Al₂O₃ ends, before relaxing and in one cell of its face, in AlO₂, Al at 0.9 Å, O₂ at 2.0 Å"], "other_endings": [], "bonding": null, "structure": {"cell_A": [[5.7, 0.0, 0.0], [0.0, 5.7, 0.0], [0.0, 0.0, 56.0]], "symbols": "O Al O Mg O O Al Al O O Mg O O Al Al O O Mg O O Al Al O O Mg O O Al Al O O Mg O O Al Al O O Mg O O Al Al O O Mg O O Al Al O O Mg O O Al Al O O Mg O Al O O O Al Al O O Al Al O O O O Al Al O O Al Al O O O O Al Al O O Al Al O O O O Al Al O O Al Al O O O O Al Al O O Al Al O O O O Al Al O O Al Al O O O O Al Al O O Al Al O O O O Al Al O O Al Al O O", "substrate_atoms": 63, "positions_from_the_learned_potential_A": [[1.28, 3.2, 7.28], [5.66, 3.94, 7.91], [4.09, 4.57, 7.83], [2.75, 3.1, 8.45], [5.61, 1.12, 9.52], [0.09, 4.37, 9.65], [4.18, 5.61, 9.56], [1.35, 0.05, 9.89], [2.71, 4.44, 9.9], [2.79, 1.27, 9.63], [0.01, 2.7, 10.69], [1.56, 0.08, 11.69], [4.09, 0.01, 11.57], [2.87, 1.45, 11.72], [2.83, 4.28, 11.74], [4.12, 2.85, 11.82], [1.57, 2.84, 11.84], [5.64, 5.7, 12.74], [2.85, 4.12, 13.63], [2.85, 1.58, 13.63], [1.43, 2.85, 13.74], [4.28, 2.85, 13.74], [0.0, 1.58, 13.85], [0.0, 4.12, 13.85], [2.85, 0.0, 14.75], [4.43, 2.85, 15.64], [1.27, 2.85, 15.64], [0.0, 4.28, 15.75], [0.0, 1.43, 15.75], [1.27, 0.0, 15.86], [4.43, 0.0, 15.86], [2.85, 2.85, 16.76], [0.0, 1.27, 17.66], [0.0, 4.43, 17.66], [4.28, 0.0, 17.77], [1.43, 0.0, 17.77], [2.85, 4.43, 17.88], [2.85, 1.27, 17.88], [0.0, 2.85, 18.78], [1.58, 0.0, 19.68], [4.12, 0.0, 19.68], [2.85, 1.43, 19.78], [2.85, 4.28, 19.78], [4.12, 2.85, 19.89], [1.58, 2.85, 19.89], [0.0, 0.04, 20.78], [2.85, 4.09, 21.71], [2.85, 1.58, 21.72], [1.39, 2.8, 21.82], [4.31, 2.8, 21.82], [0.0, 1.63, 21.8], [0.0, 4.18, 21.93], [2.85, 5.69, 22.73], [4.38, 2.93, 23.78], [1.32, 2.93, 23.78], [0.0, 4.32, 23.73], [4.34, 1.47, 24.94], [1.44, 5.49, 24.18], [4.26, 5.49, 24.18], [2.85, 3.84, 24.71], [0.0, 1.56, 25.92], [1.36, 1.47, 24.94], [2.85, 1.97, 25.64], [2.84, 1.46, 48.72], [2.84, 4.69, 48.7], [4.27, 0.23, 48.45], [2.84, 3.07, 47.9], [4.27, 3.05, 46.87], [4.27, 0.26, 46.64], [2.84, 0.22, 45.65], [4.27, 3.15, 44.99], [2.84, 4.34, 44.89], [2.84, 1.79, 44.79], [4.27, 2.99, 43.04], [1.42, 0.42, 42.91], [2.84, 1.62, 42.86], [4.27, 4.54, 42.13], [2.84, 4.48, 41.12], [2.84, 1.75, 41.01], [4.27, 1.69, 40.0], [2.84, 4.61, 39.26], [4.27, 0.11, 39.21], [1.42, 3.24, 39.09], [2.84, 4.44, 37.33], [2.84, 1.86, 37.21], [4.27, 3.07, 37.16], [2.84, 0.29, 36.42], [4.27, 0.23, 35.41], [4.27, 3.19, 35.3], [2.84, 3.14, 34.3], [4.27, 0.35, 33.56], [2.84, 1.56, 33.51], [2.84, 4.68, 33.38], [4.27, 0.18, 31.63], [1.42, 3.34, 31.52], [2.84, 4.53, 31.43], [4.27, 1.76, 30.77], [2.84, 1.72, 29.78], [2.84, 4.62, 29.55], [1.42, 4.61, 28.51], [2.84, 1.75, 27.96], [1.42, 2.99, 27.73], [1.42, 0.51, 27.7], [5.69, 1.46, 48.72], [5.69, 4.69, 48.7], [1.42, 0.23, 48.45], [5.69, 3.07, 47.9], [1.42, 3.05, 46.87], [1.42, 0.26, 46.64], [5.69, 0.22, 45.65], [1.42, 3.15, 44.99], [5.69, 4.34, 44.89], [5.69, 1.79, 44.79], [1.42, 2.99, 43.04], [4.27, 0.42, 42.91], [5.69, 1.62, 42.86], [1.42, 4.54, 42.13], [5.7, 4.48, 41.12], [5.69, 1.75, 41.01], [1.42, 1.69, 40.0], [5.69, 4.61, 39.26], [1.42, 0.11, 39.21], [4.27, 3.24, 39.09], [5.7, 4.44, 37.33], [5.69, 1.86, 37.21], [1.42, 3.07, 37.16], [5.7, 0.29, 36.42], [1.42, 0.23, 35.41], [1.42, 3.19, 35.3], [5.69, 3.14, 34.3], [1.42, 0.35, 33.56], [5.69, 1.56, 33.51], [5.69, 4.68, 33.38], [1.42, 0.18, 31.63], [4.27, 3.34, 31.52], [5.69, 4.53, 31.43], [1.42, 1.76, 30.77], [5.69, 1.72, 29.78], [5.69, 4.62, 29.55], [4.27, 4.61, 28.51], [5.69, 1.75, 27.96], [4.27, 2.99, 27.73], [4.27, 0.51, 27.7]], "relaxed_positions_A": [[1.28, 3.2, 7.28], [5.66, 3.94, 7.91], [4.09, 4.57, 7.83], [2.75, 3.1, 8.45], [5.61, 1.12, 9.52], [0.09, 4.37, 9.65], [4.18, 5.61, 9.56], [1.35, 0.05, 9.89], [2.71, 4.44, 9.9], [2.79, 1.27, 9.63], [0.01, 2.7, 10.69], [1.56, 0.08, 11.69], [4.09, 0.01, 11.57], [2.87, 1.45, 11.72], [2.83, 4.28, 11.74], [4.12, 2.85, 11.82], [1.57, 2.84, 11.84], [5.64, 5.7, 12.74], [2.85, 4.12, 13.63], [2.85, 1.58, 13.63], [1.43, 2.85, 13.74], [4.28, 2.85, 13.74], [0.0, 1.58, 13.85], [0.0, 4.12, 13.85], [2.85, 0.0, 14.75], [4.43, 2.85, 15.64], [1.27, 2.85, 15.64], [0.0, 4.28, 15.75], [0.0, 1.43, 15.75], [1.27, 0.0, 15.86], [4.43, 0.0, 15.86], [2.85, 2.85, 16.76], [0.0, 1.27, 17.66], [0.0, 4.43, 17.66], [4.28, 0.0, 17.77], [1.43, 0.0, 17.77], [2.85, 4.43, 17.88], [2.85, 1.27, 17.88], [0.0, 2.85, 18.78], [1.58, 0.0, 19.68], [4.12, 0.0, 19.68], [2.85, 1.43, 19.78], [2.85, 4.28, 19.78], [4.12, 2.85, 19.89], [1.58, 2.85, 19.89], [-0.0, 0.05, 20.79], [2.85, 4.08, 21.68], [2.85, 1.55, 21.74], [1.4, 2.81, 21.83], [4.3, 2.81, 21.83], [-0.0, 1.64, 21.84], [-0.0, 4.18, 21.95], [2.85, 5.63, 22.75], [4.33, 2.97, 23.79], [1.37, 2.97, 23.79], [-0.0, 4.31, 23.75], [4.32, 1.48, 24.85], [1.42, 5.52, 24.18], [4.28, 5.52, 24.18], [2.85, 3.89, 25.04], [-0.0, 1.79, 25.77], [1.37, 1.48, 24.85], [2.85, 1.89, 25.65], [2.85, 1.64, 48.55], [2.85, 4.87, 48.53], [4.27, 0.41, 48.29], [2.85, 3.25, 47.74], [4.27, 3.23, 46.7], [4.27, 0.43, 46.47], [2.84, 0.39, 45.48], [4.27, 3.32, 44.82], [2.84, 4.52, 44.72], [2.84, 1.96, 44.62], [4.27, 3.16, 42.87], [1.42, 0.59, 42.74], [2.85, 1.79, 42.69], [4.27, 4.71, 41.96], [2.85, 4.66, 40.95], [2.85, 1.92, 40.84], [4.27, 1.86, 39.83], [2.85, 4.78, 39.09], [4.27, 0.29, 39.04], [1.42, 3.41, 38.92], [2.85, 4.61, 37.16], [2.85, 2.04, 37.04], [4.27, 3.24, 36.99], [2.85, 0.46, 36.25], [4.27, 0.41, 35.24], [4.27, 3.37, 35.13], [2.85, 3.31, 34.13], [4.27, 0.53, 33.39], [2.85, 1.73, 33.34], [2.85, 4.86, 33.21], [4.28, 0.36, 31.45], [1.42, 3.48, 31.35], [2.85, 4.68, 31.29], [4.28, 1.92, 30.54], [2.85, 1.91, 29.54], [2.85, 4.78, 29.44], [1.43, 4.77, 28.42], [2.85, 1.9, 27.69], [1.46, 3.24, 27.49], [1.45, 0.63, 27.57], [5.7, 1.64, 48.55], [5.7, 4.87, 48.53], [1.42, 0.41, 48.29], [5.7, 3.25, 47.74], [1.42, 3.23, 46.7], [1.42, 0.43, 46.47], [5.7, 0.39, 45.48], [1.42, 3.32, 44.82], [5.69, 4.52, 44.72], [5.69, 1.96, 44.62], [1.42, 3.16, 42.87], [4.27, 0.59, 42.74], [5.7, 1.79, 42.69], [1.42, 4.71, 41.96], [5.7, 4.66, 40.95], [5.7, 1.92, 40.84], [1.42, 1.86, 39.83], [5.7, 4.78, 39.09], [1.42, 0.29, 39.04], [4.27, 3.41, 38.92], [5.7, 4.61, 37.16], [5.7, 2.04, 37.04], [1.42, 3.24, 36.99], [5.7, 0.46, 36.25], [1.42, 0.41, 35.24], [1.42, 3.37, 35.13], [5.7, 3.31, 34.13], [1.42, 0.53, 33.39], [5.7, 1.73, 33.34], [5.7, 4.86, 33.21], [1.42, 0.36, 31.45], [4.28, 3.48, 31.35], [5.7, 4.68, 31.29], [1.42, 1.92, 30.54], [5.7, 1.91, 29.52], [5.7, 4.77, 29.42], [4.27, 4.77, 28.42], [5.7, 1.9, 27.64], [4.24, 3.24, 27.49], [4.25, 0.63, 27.57]], "largest_force_eV_per_A": 0.062}, "notes_on_the_results": {"warnings": ["MgAl₂O₄'s bare levels, and so the dipole, are those of its partly filled plane, and may be far from a real surface's. So may the line-up, where the crystals hardly bond.", "The joined cell has rearranged, moving an atom of O in MgAl₂O₄ by 3.1 Å, and another search could end elsewhere.", "Alone, the slab of MgAl₂O₄ has rearranged, moving an atom of O by 2.8 Å, much as in the joined cell. Its bare levels are that slab's, and the work is measured against it.", "The comparison with measurements had each search's own bare slabs and joined cell, so it doesn't test a work that is found this way."], "why_null": "Values of valence_offset_eV, conduction_offset_eV, work_of_separation_J_per_m2, shortest_distance_across_A, interface_dipole_eV, alignment and bonding that aren't known to be sound are left out."}, "run_times": ["structure search with the learned potential PET-MAD and D3 (143 atoms): 327 s on 16 vCPUs (AMD EPYC).", "r²SCAN+rVV10 potentials and edges of a bulk crystal in our DFT code, 2 runs (10 to 14 atoms): 4 to 5 s each on 16 vCPUs (AMD EPYC, Intel Xeon).", "HSE06 band edges of a bulk crystal in our DFT code, 2 runs (10 to 14 atoms): 11 to 27 s each on 16 vCPUs (Intel Xeon).", "r²SCAN+rVV10 relaxation of a slab in our DFT code, 3 runs (63 to 143 atoms): 63 to 237 s each on 16 vCPUs (AMD EPYC, Intel Xeon).", "r²SCAN+rVV10 single point of a slab in our DFT code, 3 runs (63 to 143 atoms): 23 to 85 s each on 16 vCPUs (AMD EPYC).", "r²SCAN+rVV10 single point of the table's slab in our DFT code (63 atoms): 21 s on 16 vCPUs (AMD EPYC).", "r²SCAN+rVV10 single point of a slab in our DFT code, 2 runs (143 atoms): 154 to 169 s each on 16 vCPUs (AMD EPYC, Intel Xeon).", "r²SCAN+rVV10 single point of a slab in our DFT code, 2 runs (63 to 80 atoms): 34 to 44 s each on 8 vCPUs (AMD EPYC, Intel Xeon).", "potentials and band edges of a bulk crystal in our DFT code, in r²SCAN+rVV10, 2 runs (10 to 14 atoms): 7 to 9 s each on 16 vCPUs (AMD EPYC, Intel Xeon).", "search of a film's placings with the learned potential PET-MAD and D3 (143 atoms): 138 s on 16 vCPUs (Intel Xeon).", "r²SCAN+rVV10 relaxation of a slab in our DFT code (143 atoms): 474 s on 16 vCPUs (Intel Xeon).", "HSE06 band edges of MgAl₂O₄, at listed points and over the zone, in our DFT code (14 atoms): 17 s on 16 vCPUs (AMD EPYC).", "HSE06 band edges of Al₂O₃, at listed points and over the zone, in our DFT code (10 atoms): 12 s on 16 vCPUs (Intel Xeon)."]}